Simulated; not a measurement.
{"formula": "FrBiCl14", "space_group": "P1", "property": "effective masses", "method": {"name": "r²SCAN+rVV10 without spin–orbit coupling or phonons, as the bare bands' conductivity masses, averaged over each edge's carriers at 300 K", "program": "The DFT code and BoltzTraP2 26.3.1"}, "notes": ["A carrier's mass is the harmonic mean over directions.", "The distance to the next band is the least at one k-point, among the states within 0.1 eV of the edge.", "A density-of-states mass gives the effective density of states at 300 K, and can lie under the conductivity mass where a band isn't parabolic.", "Spin–orbit coupling on its heavy atoms can change the masses markedly.", "Values are capped at 50 mₑ. A heavier mass is only rough, and the interpolation's noise can make it far too light.", "Coordinates of k are in the reciprocal axes of the conventional cell.", "The remaining notes are on the crystal's structure and ground state.", "Nearly all the compounds of Fr from which the hull is built are copies of like elements' compounds, so a missing competing phase is likelier than usual.", "DFT overbinds the Cl₃⁻ ion. In our test of the free ion, Cl⁻ and Cl₂ bind by 1.07 eV in CCSD(T), but by 1.50 in r²SCAN and 1.29 in HSE06. So a crystal that holds it can seem more stable than it is, by about that difference for each ion. In our tests on three salts of Br₃⁻ and I₃⁻, which are measured from the solid halogens, r²SCAN and HSE06 differed by under 0.1 eV, against 0.6 to 0.7 for those of F₃⁻.", "The gap of a halide in r²SCAN+rVV10 is typically 25 to 35% too narrow, by our tests."], "caution": "Some of these results are doubtful; see the notes after them.", "values": {"electron_mass_mₑ": "over 50", "electron_masses_by_direction_mₑ": {"at 3° from b": 24, "at 5° from a": "over 50", "at 4° from the normal to the ab plane": "over 50"}, "electron_mass_within_layers_mₑ": 36, "electron_density_of_states_mass_mₑ": 16, "effective_density_of_conduction_states_at_300_K_per_cm3": 1.7e+21, "conduction_bottom_at": "zone-boundary point k = (0.5, 0, 0)", "distance_to_the_next_conduction_band_eV": 0.09, "hole_mass_mₑ": 11, "hole_masses_by_direction_mₑ": {"at 16° from the normal to the bc plane": 5.1, "at 5° from the normal to the ac plane": 21, "at 14° from c": 40}, "hole_mass_within_layers_mₑ": 9.2, "hole_density_of_states_mass_mₑ": 7.4, "effective_density_of_valence_states_at_300_K_per_cm3": 5e+20, "valence_top_at": "zone-boundary point k = (0, 0.5, 0)", "distance_to_the_next_valence_band_eV": 0.03}, "structure": {"cell": {"a": 7.265, "b": 8.389, "c": 9.569, "alpha": 107.05, "beta": 100.92, "gamma": 94.42}, "sites": [["Fr", "1a", 0, 0, 0], ["Bi", "1a", 0.486, 0.3808, 0.8188], ["Cl", "1a", -0.0403, 0.4449, 0.1745], ["Cl", "1a", 0.0772, 0.3501, 0.343], ["Cl", "1a", 0.1172, 0.3005, 0.6768], ["Cl", "1a", 0.1923, 0.7766, 0.2907], ["Cl", "1a", 0.3345, 0.0122, 0.3534], ["Cl", "1a", 0.3568, 0.7128, 0.9727], ["Cl", "1a", 0.4135, 0.3396, 0.0492], ["Cl", "1a", 0.4598, 0.8798, 0.8706], ["Cl", "1a", 0.4932, 0.3895, 0.4647], ["Cl", "1a", 0.5978, 0.0874, 0.7478], ["Cl", "1a", 0.7596, 0.3546, 0.5608], ["Cl", "1a", 0.8208, 0.5707, 0.9604], ["Cl", "1a", 0.9505, 0.7143, 0.6079], ["Cl", "1a", 1.0305, 0.9613, 0.6275]], "relaxed_in": "r²SCAN+rVV10", "starting_structure": "a guess, made by putting other elements into another crystal's structure, with its cell estimated from like compounds, by learned potentials and a fit to DFT's volumes"}, "ground_state": {"method": "r²SCAN+rVV10", "program": "dft", "energy_above_hull_meV_per_atom": 69, "magnetic_order": "none"}, "notes_on_the_results": {"notes": ["Electrons, whose edge lies at the zone-boundary point k = (0.5, 0, 0): 23.9 mₑ at 3° from b, 74 at 5° from a and 400 at 4° from the normal to the ab plane, with a harmonic mean of 52. Within the layers the mass runs from 23.9 mₑ at 2° from b to 75 at 2° from a, with a harmonic mean of 36.2, or 32.4 with the heavier counted as 50. Their density-of-states mass, with all bands and valleys, is 16.5 mₑ. At the edge's own wavevector, the next band lies 0.24 eV higher. Among the states within 0.1 eV of the edge, that vertical distance falls to about 0.09 eV.", "The remaining notes are on the crystal's structure and ground state.", "The crystal's relaxation moved far from the starting structure."], "on_the_method": {"known_error": "We have no test on bands as narrow as its electrons' and holes', whose masses depend strongly on the functional, and whose real carriers often hop as small polarons."}}, "run_times": {"this_property": ["r²SCAN+rVV10 single point with band energies, 4 runs (16 atoms, 24 k-points): from 27 s (bands at 61 k-points) to 3.1 min (bands at 300 k-points) on 16 vCPUs, summing to 9.2 min.", "BoltzTraP2, band interpolation and Boltzmann transport (16 atoms, 8 bands, 321 irreducible k-points): 4 s on 4 vCPUs (AMD EPYC).", "Together these used 2.5 vCPU-hours."]}}